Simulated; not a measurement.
{"reaction": "Nb(CH3)3Cl2 + SiH4 → Nb(SiH3)(CH3)3Cl + HCl", "what": "Silylation in the gas: the SiH3 of SiH4 takes the place of Cl on Nb, and that leaves with its H.", "about": "One reaction of two uncharged molecules in the gas. The first is a precursor for atomic layer or chemical vapour deposition, a fragment of one or the product of its earlier exchanges, and the other a co-reactant, etchant, by-product or radical that it may meet. Such reactions run where doses overlap, and are only analogues of those on a surface. The reaction was listed by rule, so the same pair may react faster in another way, and its molecules may never have been made. Each is taken as a monomer, though some, such as BH3 and many of Al's, dimerise. Formulas show which atoms are joined, and no multiple bonds.", "method": {"program": "PySCF 2.15.1, in Gaussian basis sets with density fitting. Elements beyond Kr have scalar-relativistic core potentials, and lighter ones no relativity.", "search": "The learned potential OrbMol-v2 searched each molecule's shapes, conformers and spins. It sought the path from random guesses with the bonds half made, and by drawing the free molecules together, and followed each saddle down on both sides. Isomers of one complex are taken to interconvert freely.", "structures": "The lowest few forms of each molecule and the lowest path's saddles were relaxed in ωB97X-D3(BJ), in def2-TZVP with def2-SVP on C and H. So were that path's intermediates, and the reactants' complex and the deepest one where the potential binds them by over 34 kJ/mol, in one whole spin. That functional also gave the harmonic vibrations (by finite differences), the dipoles, the Mayer bond orders and the Hirshfeld charges, whose free atoms are spherical, spin-restricted Hartree–Fock ones.", "energies": "Single points on those structures in def2-TZVPD, with no counterpoise correction. ωB97M-V is the main method, and each molecule has the spin that is lowest in it. Open shells are unrestricted, and so is a singlet saddle, pair's complex or molecule with a partly filled d shell, where ωB97X-D3(BJ) finds that lower. Those states were tested for stability only in that functional, from which the others start. The d⁰ molecules of Cr, Ru and Os were tested too, unless a doubt says otherwise, but are taken as open shells only where all four functionals prefer that by 8 kJ/mol or more, since exact exchange favours it. Other singlet molecules are restricted and untested. r²SCAN has no exact exchange, and usually puts barriers too low. Spin–orbit coupling is left out, but for the levels of free O, OH and halogen atoms, which are from separate first-order PBE0 runs in our DFT code.", "CCSD(T)": "On restricted Hartree–Fock orbitals with a frozen core, in def2-TZVPP, plus MP2's change on going to def2-QZVPP. It isn't extrapolated to a complete basis. Transition metals' outer s and p shells, and the d shells of Ga to Br and In to I, are correlated in these valence bases with no counterpoise correction, which overbinds their saddles and complexes (by up to 26 kJ/mol, or 39%, in a few tests in MP2).", "thermal_terms": "Ideal gases at 1 bar, of rigid rotors with unscaled harmonic vibrations, each in one conformer. The entropy of modes under about 100 cm⁻¹ is damped by Grimme's formula. All the methods share these terms.", "rates": "Transition-state theory from the free reactants over each saddle, with Eckart's tunnelling. That is in series with their meeting, as hard spheres 5 Å across, and with the products' parting, by detailed balance with such a meeting (or for a single product, with its falling apart at kT/h). They're forward rates, in the limit of high pressure, with any complex in a steady state. An error of 10 kJ/mol changes one eightfold at 300 °C. The shared entropies' error can be tenfold too, and isn't in the spread."}, "known_errors": ["Against measurements on small molecules, ωB97M-V missed three of our five marks. Its reaction enthalpies are off by 7 kJ/mol on average (8%) in 27 cases with no transition metal, which passed, and by 20 (24%) in 14 with one, which missed. Its 16 rates of abstraction are off threefold on average, which passed. Its 12 other rates are off twentyfold, and their changes between like cases by 106%, which missed. The worst are its only two of transition metals: Ti(NMe2)4 with NH3 is ten million times too slow, for no known reason, and Fe(CO)4 with H2, which changes spin, 20,000 times too fast. Its 20 activation energies are off by 7 kJ/mol (42%), which missed. In that order CCSD(T), which lacks that Ti case, is off by 6%, 16%, elevenfold, eightfold and 21%. Four more cases have no calculated rate. Nearly all the rates are of silanes and germanes, and none is of Mo, W, Ru, Rh or Ir, nor of an exchange between centres, a silylation, an addition to an oxo or a transfer of O.", "In 47 random cases with a rate, most of them small, a separate search from other random starts gave one over ten times higher in 1 (2%), by 300,000 times, and over ten times lower in 2.", "DFT refines only the potential's lowest saddle for a stage, unless that fails. "], "molecules": {"Nb(CH3)3Cl2": {"spin": "singlet", "reacting_bonds": ["Nb–Cl 2.32 Å, order 1.15"], "charges_e": ["Nb +0.79"], "dipole_D": 0.05, "symmetry_number": 6}, "SiH4": {"spin": "singlet", "reacting_bonds": ["H–Si 1.48 Å, order 0.96"], "dipole_D": 0.0, "symmetry_number": 12}, "Nb(SiH3)(CH3)3Cl": {"spin": "singlet", "reacting_bonds": ["Nb–Si 2.56 Å, order 0.96"], "charges_e": ["Nb +0.69"], "dipole_D": 1.83, "symmetry_number": 1}, "HCl": {"spin": "singlet", "reacting_bonds": ["H–Cl 1.28 Å, order 0.99"], "dipole_D": 1.26, "symmetry_number": 1}}, "reaction_enthalpy_at_298_K_kJ_mol": {"ωB97M-V": 152.6, "PW6B95-D3(BJ)": 155.7, "PBE0-D3(BJ)": 148.5, "r²SCAN-D4": 166.3, "CCSD(T)": 156.4, "range": "17.8 kJ/mol, 11% of their mean size", "signs": "agree"}, "of_which_zero_point_kJ_mol": -1.9, "reaction_entropy_at_298_K_J_mol_K": 2.6, "ωB97M-V_reaction_free_energy_at_1_bar_kJ_mol": {"100 °C": 150.8, "200 °C": 149.1, "300 °C": 147.0, "400 °C": 144.5}, "paths": [{"whole_spin": "singlet", "tries": 128, "path": "The lowest found. A lower one may exist.", "stages": [{"saddle_between": "the reactants' complex and the products' complex, by descents in DFT", "imaginary_mode_cm-1": "71i", "enthalpy_over_the_free_reactants_at_298_K_kJ_mol": {"ωB97M-V": 168.7, "PW6B95-D3(BJ)": 162.7, "PBE0-D3(BJ)": 151.6, "r²SCAN-D4": 165.3, "CCSD(T)": 170.0, "range": "18.4 kJ/mol, 11% of their mean size", "signs": "agree"}, "of_which_zero_point_kJ_mol": 2.0, "entropy_at_298_K_J_mol_K": -144.7, "parting": ["Nb–Cl 3.32 Å, order 0.23", "H–Si 2.16 Å, order 0.07"], "forming": ["Nb–Si 2.59 Å, order 0.96", "H–Cl 1.32 Å, order 0.81"], "charge_on_the_first_reactants_atoms_e": 0.04, "structure_Å": "Nb 0.00 0.00 0.00; C 1.98 0.63 0.54; H 1.77 1.00 1.57; H 2.24 1.50 -0.08; H 2.85 -0.03 0.58; C -1.15 1.78 0.16; H -1.87 1.89 -0.67; H -1.70 1.70 1.11; H -0.51 2.68 0.19; C -1.12 -1.18 -1.40; H -2.08 -1.26 -0.85; H -1.29 -0.56 -2.30; H -0.83 -2.19 -1.73; Cl 0.46 2.01 -2.60; Cl -0.34 -1.35 1.80; Si 1.67 -1.10 -1.64; H 1.77 -2.26 -0.70; H 1.24 -1.61 -2.97; H 3.05 -0.55 -1.83; H 0.89 0.83 -2.18"}]}], "rates": {"°C": [100, 200, 300, 400], "log10_rate_constant_cm3_per_molecule_and_s": {"ωB97M-V": [-37.5, -32.2, -28.7, -26.2], "PW6B95-D3(BJ)": [-36.7, -31.5, -28.1, -25.7], "PBE0-D3(BJ)": [-35.1, -30.3, -27.1, -24.9], "r²SCAN-D4": [-37.0, -31.8, -28.4, -25.9], "CCSD(T)": [-37.7, -32.3, -28.8, -26.3], "range": [2.6, 2.0, 1.7, 1.4]}, "ωB97M-V_log10_chance_per_collision": [-28.1, -22.9, -19.4, -16.9], "ωB97M-V_limited_at_300_°C_by": "a saddle", "ωB97M-V_tunnelling_factor_at_the_highest_saddle": [1.0, 1.0, 1.0, 1.0]}, "run_times": ["search over shapes, conformers and spins, with the learned potential OrbMol-v2, 4 runs (2 to 18 atoms): 10 to 59 s each on 4 vCPUs (AMD EPYC, Intel Xeon).", "ωB97X-D3(BJ) relaxations and vibrations, and single points in four functionals, in PySCF, 2 runs (15 to 18 atoms): 662 to 1,063 s each on 8 vCPUs (AMD EPYC).", "ωB97X-D3(BJ) relaxations and vibrations, and single points in four functionals, in PySCF, 2 runs (2 to 5 atoms): 8 to 24 s each on 4 vCPUs (AMD EPYC).", "search for a reaction's path, with the learned potential OrbMol-v2, 2 runs (20 atoms): 736 to 979 s each on 16 vCPUs (AMD EPYC).", "ωB97X-D3(BJ) saddle search and vibrations, and single points in four functionals, in PySCF (20 atoms): 4,117 s on 8 vCPUs (Intel Xeon).", "CCSD(T) in a triple-zeta basis, and MP2 in that and a quadruple-zeta one, in PySCF, 2 runs (18 to 20 atoms): 2,368 to 4,921 s each on 32 vCPUs (AMD EPYC, Intel Xeon).", "CCSD(T) in a triple-zeta basis, and MP2 in that and a quadruple-zeta one, in PySCF (15 atoms): 2,659 s on 16 vCPUs (Intel Xeon).", "CCSD(T) in a triple-zeta basis, and MP2 in that and a quadruple-zeta one, in PySCF, 2 runs (2 to 5 atoms): 4 to 38 s each on 4 vCPUs (AMD EPYC)."]}